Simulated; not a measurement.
{"formula": "Na2TeCl5", "space_group": "Cmcm", "property": "orbital make-up of the electronic states", "method": {"name": "r²SCAN+rVV10, with Löwdin's projections of the states", "program": "our DFT code", "known_error": "In our tests on 61 crystals, our DFT code and VASP agreed within 0.05 eV on a centre and 1 point on a share nine times in ten, but another choice of orbitals often changes a share by 10 to 60% of itself, and typically moves a centre by 0.1 eV, or by 0.3 for an early metal's d and 0.7 for a metal's p."}, "notes": ["Our DFT code projects the states on free atoms' orbitals, made orthogonal by Löwdin's method, and our own script averages over energy, so counts and shares are approximate.", "A shell's centre is the mean energy of the middle 80% of its filled states, over all its element's atoms, and its marks are the means around their 10% and 90% points. Its count includes its share of the bonds, so a formally empty shell has one too.", "Energies are from the Fermi level, and states are counted down to −17 eV. A shell may have gaps between its marks, so its centre is a mean and needn't be a level. Weight in a distant band can pull a mark far out, and the centre too.", "Densities of states are of both spins, and are converged to about 5%, except beside narrow peaks and in dips. Those at the Fermi level are averaged over about 0.1 eV, so beside a steep edge they take in its tail.", "The rest of the states lies in shells that aren't named, such as most elements' outer s, or in no orbital, as between the atoms. Most metals' empty p shells aren't projected on, so their neighbours' counts and shares take in part of that weight.", "These states are calculated without spin–orbit coupling, which would split Te 5p."], "caution": "The crystal's structure or ground state is in some doubt; see the notes after the results.", "structure": {"cell": {"a": 5.783, "b": 12.518, "c": 12.708}, "sites": [["Na", "8f", 0, 0.1675, 0.0711], ["Te", "4c", 0, 0.8019, 0.25], ["Cl", "4c", 0, 0.2894, 0.25], ["Cl", "8f", 0, 0.0536, 0.6162], ["Cl", "8f", 0, 0.3301, 0.5843]], "relaxed_in": "r²SCAN+rVV10", "starting_structure": "a guess, made by putting other elements into a known structure and scaling its cell"}, "values": {"filled_shells": {"Te 5s": {"electrons_per_atom": 1.7, "centre_eV": -11.27, "lower_mark_eV": -12.4, "upper_mark_eV": -2.9}, "Te 5p": {"electrons_per_atom": 2.9, "centre_eV": null, "lower_mark_eV": null, "upper_mark_eV": -0.9}, "Cl 3p": {"electrons_per_atom": 5.5, "centre_eV": -4.14, "lower_mark_eV": -6.0, "upper_mark_eV": -3.3}}, "states_at_the_fermi_level_per_eV_per_atom": 0.064, "mean_states_per_eV_per_atom_in_ranges_from_the_fermi_level": {"−1.5 to 0 eV": 0.083, "−0.3 to 0 eV": 0.064, "0 to 0.3 eV": 0.067, "0 to 1.5 eV": 0.24}, "shares_at_the_fermi_level_percent": {"Te 5p": 58, "Cl 3p": 37, "Te 5s": 1, "the rest": 4}, "states_at_the_fermi_level_per_eV_per_atom_of_its_element": {"Te 5s": 0.006, "Te 5p": 0.3, "Cl 3p": 0.037}}, "ground_state": {"method": "r²SCAN+rVV10", "program": "our DFT code", "energy_above_hull_meV_per_atom": 101, "magnetic_order": "none"}, "notes_on_the_results": {"notes": ["Part of Te 5p lies far down, among the s bands, which pull its lower mark down to −11.7 eV, and can pull its centre too, which comes out at −5.45 eV, so neither is given as a value.", "Within 1.5 eV of the Fermi level the density of states, per eV and atom and averaged over about 0.1 eV, is highest (0.67) at +1.15 eV. Within 1.5 eV of the Fermi level it is lowest (0.064) at −0.15 eV.", "The remaining notes are on the crystal's structure and ground state.", "The crystal's relaxation moved far from the starting structure.", "In our runs, under 1% of the halogen-rich crystals that began from a measured structure were metals without moments. So the real crystal may distort, split its valences or take moments, and have a gap, though HSE06 seldom opened one in such a metal's own structure."]}, "run_times": {"this_property": ["Our DFT code, r²SCAN+rVV10 single point with density of states (16 atoms, 147 k-points, 1,014-point k-mesh for the density of states): 84 s on 16 vCPUs (Intel Xeon)."]}}